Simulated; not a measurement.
{"series": "Wet etching by OH⁻ with N(CH₃)₄⁺, with 3 further water molecules: Si(OSiH₃)₂R–OSiH₃", "what_changes": "the group R on the centre", "about": "These values are gathered from the members' own records, and the series may have further members that aren't given here. A pair of members is compared in the methods that have both. The methods disagree on it if two put it in opposite orders, each by more than any stated margin, and it's otherwise too close to tell if one is within that margin. Signs are counted likewise. A percentage is null where the mean size is within the margin. Agreement between methods doesn't show that they're right.", "quantities": [{"quantity": "the free-energy barrier at 25 °C, in kJ/mol, as the largest rise from the separate reactants, their complex or an intermediate", "methods_and_checks": ["Each cluster is a free molecule, whose name gives the bond that breaks after a dash, or as atoms 1 and 2 of its SMILES, and one step's rate isn't a film's etch rate. The functionals' values are def2-TZVPD single points by PySCF 2.15.1, in SMD water unless another continuum is named, on B3LYP-D4's structures, which a learned potential proposed, and with B3LYP-D4's vibrations. Any CCSD(T) is Psi4 1.11's DLPNO, with MP2's correction to the basis limit and ωB97M-V's solvation. The separate reactants are the cluster alone, and the etchant with its waters, each at 1 mol/L but for water, which is pure. Every method's barrier is along the path whose top is the lowest found by ωB97M-V, though it may start from a minimum beside that path, and every method's highest free energy is on that same path, which needn't be the lowest by the other methods. These calculations missed their check against measurements. ωB97M-V's barriers are 13 kJ/mol (17%) off on average for molecules in water, and order 49 of 53 clearly different pairs rightly, but its differences are about as far off as the measured ones are large. Against films' etch rates it's 27 kJ/mol (30%) off for Si, Ge and their compounds, and 44 (54%) too low for metals' oxides. It orders only 24 of 35 clear pairs of films rightly, and wrongly makes nitride faster than silica in dilute HF, and Ge slower than Si in H₂O₂.", "Water's own path also runs in such a bath, so a barrier above water's doesn't mean that this etchant slows the step.", "The etchant's parts start together, and the cost of bringing them together from a dilute bath is left out."], "members": [{"member": "Si(OSiH₃)₂(OH)–OSiH₃", "note": "Associative. Its zero leaves out the coming together of C₄H₁₂N⁺ and OH⁻ from a dilute bath, whose free energy is +6 kJ/mol by ωB97M-V at 1 mol/L, from three waters round each.", "ωB97M-V": 64.0, "PBE0-D3(BJ)": 69.0, "r²SCAN-D4": 65.5, "LC-ωPBE-D3(BJ)": 66.2, "ωB97M-V in C-PCM": 67.3}, {"member": "Si(OSiH₃)₂F–OSiH₃", "note": "Associative. Its zero leaves out the coming together of C₄H₁₂N⁺ and OH⁻ from a dilute bath, whose free energy is +6 kJ/mol by ωB97M-V at 1 mol/L, from three waters round each.", "ωB97M-V": 46.5, "PBE0-D3(BJ)": 43.1, "r²SCAN-D4": 40.5, "LC-ωPBE-D3(BJ)": 47.2, "ωB97M-V in C-PCM": 50.5}, {"member": "Si(OSiH₃)₂(CH₃)–OSiH₃", "note": "Associative. Its zero leaves out the coming together of C₄H₁₂N⁺ and OH⁻ from a dilute bath, whose free energy is +6 kJ/mol by ωB97M-V at 1 mol/L, from three waters round each.", "ωB97M-V": 53.6, "PBE0-D3(BJ)": 59.9, "r²SCAN-D4": 55.2, "LC-ωPBE-D3(BJ)": 58.6}]}, {"quantity": "the path's highest free energy above the separate reactants at 25 °C, in kJ/mol", "methods_and_checks": ["Each cluster is a free molecule, whose name gives the bond that breaks after a dash, or as atoms 1 and 2 of its SMILES, and one step's rate isn't a film's etch rate. The functionals' values are def2-TZVPD single points by PySCF 2.15.1, in SMD water unless another continuum is named, on B3LYP-D4's structures, which a learned potential proposed, and with B3LYP-D4's vibrations. Any CCSD(T) is Psi4 1.11's DLPNO, with MP2's correction to the basis limit and ωB97M-V's solvation. The separate reactants are the cluster alone, and the etchant with its waters, each at 1 mol/L but for water, which is pure. Every method's barrier is along the path whose top is the lowest found by ωB97M-V, though it may start from a minimum beside that path, and every method's highest free energy is on that same path, which needn't be the lowest by the other methods. These calculations missed their check against measurements. ωB97M-V's barriers are 13 kJ/mol (17%) off on average for molecules in water, and order 49 of 53 clearly different pairs rightly, but its differences are about as far off as the measured ones are large. Against films' etch rates it's 27 kJ/mol (30%) off for Si, Ge and their compounds, and 44 (54%) too low for metals' oxides. It orders only 24 of 35 clear pairs of films rightly, and wrongly makes nitride faster than silica in dilute HF, and Ge slower than Si in H₂O₂.", "Water's own path also runs in such a bath, so a barrier above water's doesn't mean that this etchant slows the step.", "The etchant's parts start together, and the cost of bringing them together from a dilute bath is left out."], "members": [{"member": "Si(OSiH₃)₂(OH)–OSiH₃", "ωB97M-V": 37.3, "PBE0-D3(BJ)": 43.0, "r²SCAN-D4": 38.1, "LC-ωPBE-D3(BJ)": 41.7, "ωB97M-V in C-PCM": 35.7}, {"member": "Si(OSiH₃)₂F–OSiH₃", "ωB97M-V": 41.8, "PBE0-D3(BJ)": 43.1, "r²SCAN-D4": 39.3, "LC-ωPBE-D3(BJ)": 41.9, "ωB97M-V in C-PCM": 49.0}, {"member": "Si(OSiH₃)₂(CH₃)–OSiH₃", "ωB97M-V": 53.6, "PBE0-D3(BJ)": 59.9, "r²SCAN-D4": 55.2, "LC-ωPBE-D3(BJ)": 58.6}]}]}